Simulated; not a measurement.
{"series": "Ordered monolayers: R = pentafluorophenyl; bare Ag(111); 3.97 molecules per nm²", "what_changes": "the head", "about": "These values are gathered from the members' own records, and the series may have further members that aren't given here. A pair of members is compared in the methods that have both. The methods disagree on it if two put it in opposite orders, each by more than any stated margin, and it's otherwise too close to tell if one is within that margin. Signs are counted likewise. A percentage is null where the mean size is within the margin. Agreement between methods doesn't show that they're right.", "quantities": [{"quantity": "the energy of the equation, per molecule, in eV", "methods_and_checks": ["Plane-wave PAW DFT in VASP 6.6.1, at 0 K with no vibrations. rev-vdW-DF2 relaxed the structures, and r²SCAN+rVV10, optB88-vdW and BEEF-vdW are single points on those. These calculations missed our marks against measured monolayers, as their changes of work function are off by 69 to 87%, mostly too negative, and their energies are unchecked. A second, harder search of 55 random layers found a packing over 0.1 eV lower for 3 of them, by up to 0.3 eV (16%). It moved their changes of work function, which depend strongly on the packing, by about 0.14 eV (12%) on average, and by up to 1.6 eV."], "members": [{"member": "R–COOH → RCOO* + ½ H₂", "rev-vdW-DF2": -0.75, "r²SCAN+rVV10": -1.09, "optB88-vdW": -1.06, "BEEF-vdW": -0.52}, {"member": "R–PO(OH)₂ → RPO₃H* + ½ H₂", "rev-vdW-DF2": -1.48, "r²SCAN+rVV10": -1.85, "optB88-vdW": -1.84, "BEEF-vdW": -1.13}, {"member": "R–SH → RS* + ½ H₂", "rev-vdW-DF2": -0.93, "r²SCAN+rVV10": -1.24, "optB88-vdW": -1.14, "BEEF-vdW": -0.6}], "agreement": {"margin": 0.1, "all methods": {"on_each_member's_sign": {"agree": 3, "disagree": 0}, "on_each_pair's_order": {"agree": 2, "disagree": 0, "too_close_to_tell": 1}}, "r²SCAN+rVV10 against rev-vdW-DF2": {"on_each_member's_sign": {"agree": 3, "disagree": 0}, "on_each_pair's_order": {"agree": 3, "disagree": 0}, "mean_difference": -0.34, "mean_absolute_difference_as_percent_of_the_mean_size": 32.3, "mean_absolute_difference_in_changes_between_members_as_percent_of_their_mean_size": 8.2}, "optB88-vdW against rev-vdW-DF2": {"on_each_member's_sign": {"agree": 3, "disagree": 0}, "on_each_pair's_order": {"agree": 2, "disagree": 0, "too_close_to_tell": 1}, "mean_difference": -0.293, "mean_absolute_difference_as_percent_of_the_mean_size": 27.8, "mean_absolute_difference_in_changes_between_members_as_percent_of_their_mean_size": 20.5}, "BEEF-vdW against rev-vdW-DF2": {"on_each_member's_sign": {"agree": 3, "disagree": 0}, "on_each_pair's_order": {"agree": 2, "disagree": 0, "too_close_to_tell": 1}, "mean_difference": 0.303, "mean_absolute_difference_as_percent_of_the_mean_size": 28.8, "mean_absolute_difference_in_changes_between_members_as_percent_of_their_mean_size": 16.4}}}, {"quantity": "the change of work function, in eV", "methods_and_checks": ["Plane-wave PAW DFT in VASP 6.6.1, at 0 K with no vibrations. rev-vdW-DF2 relaxed the structures, and r²SCAN+rVV10, optB88-vdW and BEEF-vdW are single points on those. These calculations missed our marks against measured monolayers, as their changes of work function are off by 69 to 87%, mostly too negative, and their energies are unchecked. A second, harder search of 55 random layers found a packing over 0.1 eV lower for 3 of them, by up to 0.3 eV (16%). It moved their changes of work function, which depend strongly on the packing, by about 0.14 eV (12%) on average, and by up to 1.6 eV."], "members": [{"member": "R–COOH → RCOO* + ½ H₂", "rev-vdW-DF2": 1.05, "r²SCAN+rVV10": 1.09, "optB88-vdW": 1.09, "BEEF-vdW": 1.29}, {"member": "R–PO(OH)₂ → RPO₃H* + ½ H₂", "rev-vdW-DF2": 0.84, "r²SCAN+rVV10": 0.87, "optB88-vdW": 0.89, "BEEF-vdW": 1.09}, {"member": "R–SH → RS* + ½ H₂", "rev-vdW-DF2": 1.04, "r²SCAN+rVV10": 1.08, "optB88-vdW": 1.09, "BEEF-vdW": 1.31}], "agreement": {"margin": 0.3, "all methods": {"on_each_member's_sign": {"agree": 3, "disagree": 0}, "on_each_pair's_order": {"agree": 0, "disagree": 0, "too_close_to_tell": 3}}, "r²SCAN+rVV10 against rev-vdW-DF2": {"on_each_member's_sign": {"agree": 3, "disagree": 0}, "on_each_pair's_order": {"agree": 0, "disagree": 0, "too_close_to_tell": 3}, "mean_difference": 0.0367, "mean_absolute_difference_as_percent_of_the_mean_size": 3.8, "mean_absolute_difference_in_changes_between_members_as_percent_of_their_mean_size": null}, "optB88-vdW against rev-vdW-DF2": {"on_each_member's_sign": {"agree": 3, "disagree": 0}, "on_each_pair's_order": {"agree": 0, "disagree": 0, "too_close_to_tell": 3}, "mean_difference": 0.0467, "mean_absolute_difference_as_percent_of_the_mean_size": 4.8, "mean_absolute_difference_in_changes_between_members_as_percent_of_their_mean_size": null}, "BEEF-vdW against rev-vdW-DF2": {"on_each_member's_sign": {"agree": 3, "disagree": 0}, "on_each_pair's_order": {"agree": 0, "disagree": 0, "too_close_to_tell": 3}, "mean_difference": 0.253, "mean_absolute_difference_as_percent_of_the_mean_size": 25.9, "mean_absolute_difference_in_changes_between_members_as_percent_of_their_mean_size": null}}}]}